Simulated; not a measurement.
{"material": "P-62m SrP(10-10) on Pmc2₁ ScAlN₂(010) [wurtzite (10-10)]", "family": "junctions of semiconductors and insulators", "design": {"substrate": "ScAlN2", "film": "SrP", "fit": 1}, "method": "One abrupt interface between two stoichiometric slabs in vacuum, at 0 K, with the film strained to the substrate. Indices are on the axes of each space group's standard setting. Each crystal was relaxed beforehand in r²SCAN+rVV10 in VASP. The learned potential PET-MAD ranked its faces and endings, and with D3 chose the arrangement, and but for magnetic metals and some other magnets set the film's thinning and inner displacements and each slab's far face, which DFT holds as they are. r²SCAN+rVV10 in our DFT code (PAW, 480 eV, dipole correction) relaxed up to 6 Å on each side of the interface, and the same atoms of each slab alone, for up to three pairs of endings. The values are those of the pair with the highest work of separation less the cost of its two cuts, which is the potential's less what the bare slabs gain in DFT. Band edges are those of the unstrained bulk crystals in HSE06, plus any spin–orbit shift from r²SCAN in VASP, lined up by the atoms' potentials in each slab's middle, and followed to the interface along any field there.", "check_against_measurements": {"summary": "The valence offsets were compared with published measurements on 103 pairs, whatever face was measured, and the conduction offsets on 40, many of them derived from measured gaps. They were 0.91 and 0.93 eV off (root mean square). Half of the valence offsets were within 0.38 eV, but 19 missed by over 1 eV, and the worst by 3.9 eV. Sorted afterwards, those with a face that is said to be made neutral by a partly filled plane, or with a warning of a field, did no better than predicting no change, and those with a gap of over 6 eV were about 1.2 eV off. The work and the dipole are unchecked. About a fifth of the library was added after this comparison: most of its magnets, ordered alloys and semimetals, every crystal of over 24 atoms, and those with Pr, Nd or a noble gas.", "properties": {"valence offset": {"bar": "missed, with a mean error in a change of 0.92 eV, against a bar of 0.35 and 1.76 for predicting no change", "least_change_taken_as_resolved": "0.95 eV"}, "conduction offset": {"bar": "missed, with a mean error in a change of 0.70 eV, against a bar of 0.35 and 1.42 for predicting no change", "least_change_taken_as_resolved": "0.95 eV"}}}, "warnings": ["Under this face, ScAlN₂'s ordered cell has planes with unlike shares of Sc and Al, where a random alloy's are alike. So its bare levels and the values belong to this ordering and ending, and needn't be the alloy's.", "ScAlN₂ is a small ordered cell, which stands for a crystal whose mixed atoms are usually disordered. Its gap and band edges may differ from a random one's by a few tenths of an eV.", "Nothing tests how far the two crystals would react in time, or whether this interface could be grown. Other faces, endings or oxygen contents can give very different values."], "caution": "Some of these results are doubtful; see the notes after them.", "substrate": {"formula": "ScAlN2", "space_group": "Pmc2_1", "lattice_lengths_A": [3.322, 5.916, 4.934], "face": "(010)", "cells_in_the_ending": 1, "outer_planes_before_relaxing": "ScN, AlN at 1.0 Å, AlN at 2.8 Å", "on_the_relaxed_bare_face": "each element's outermost atom lies at a depth of 0.0 Å for Sc, 0.0 Å for N and 0.9 Å for Al", "hse06_gap_eV": 4.21, "r2scan_rvv10_gap_without_spin_orbit_coupling_eV": 3.37, "spin_orbit_coupling_included": false, "bare_ionisation_energy_eV": 4.51, "bare_electron_affinity_eV": 0.3}, "film": {"formula": "SrP", "space_group": "P-62m", "lattice_lengths_A": [8.055, 8.055, 6.027], "face": "(10-10)", "cells_in_the_ending": 1, "outer_planes_before_relaxing": "SrP₂, Sr at 0.4 Å, Sr₂P₂ at 2.5 Å", "on_the_relaxed_bare_face": "each element's outermost atom lies at a depth of 0.0 Å for Sr and 0.1 Å for P", "note": "The lattice lengths are the unstrained crystal's, and the bare levels the strained film's.", "hse06_gap_eV": 1.14, "r2scan_rvv10_gap_without_spin_orbit_coupling_eV": 0.73, "spin_orbit_coupling_included": true, "bare_ionisation_energy_eV": 3.22, "bare_electron_affinity_eV": 2.08}, "fit": "1 cell of SrP(10-10) on 3 of ScAlN₂(010), with [0001] along [10-1], in 49.2 Å² and 144 atoms; the film is strained by +3.8% and −2.4% in the plane and −0.4% along its normal", "values": {"valence_offset_eV": 1.51, "conduction_offset_eV": -1.57, "work_of_separation_J_per_m2": 1.69, "shortest_distance_across_A": 2.55, "interface_dipole_eV": 0.21, "alignment": "straddling (type I), with the lower conduction edge in SrP and the higher valence edge in SrP"}, "standard_errors": {}, "definitions": {"valence_offset_eV": "The film's valence edge less the substrate's.", "conduction_offset_eV": "The film's conduction edge less the substrate's.", "work_of_separation_J_per_m2": "The energy to part the interface into two relaxed slabs, with the film still strained.", "shortest_distance_across_A": "The shortest distance between an atom of the substrate and one of the film.", "interface_dipole_eV": "How far joining raises the film's levels against the substrate's, from where a common vacuum level puts them."}, "search": ["the learned potential PET-MAD, with D3's dispersion, relaxed 32 placings, and has a work of separation of 1.79 J/m² for this one", "ScAlN₂ ends, before relaxing and in one cell of its face, in ScN, AlN at 1.0 Å, AlN at 2.8 Å", "SrP ends, before relaxing and in one cell of its face, in SrP₂, Sr at 0.4 Å, Sr₂P₂ at 2.5 Å", "ScAlN₂'s indices are on its ordered cell's axes, and its (010) is the (10-10) face of its parent wurtzite"], "other_endings": [], "bonding": "shortest distance across 2.55 Å (Sr–N, the film's atom first); contacts within 1.17 times their covalent radii and 0.7 Å of both atoms' shortest: Sr–N 6.1 per nm² at 2.55–2.83 Å, P–Sc 6.1 per nm² at 2.63–2.89 Å, Sr–Al 4.1 per nm² at 3.25–3.26 Å", "structure": {"cell_A": [[3.322, 4.934, 0.0], [-6.643, 4.934, 0.0], [0.0, 0.0, 64.0]], "symbols": "Sc N Al N N Al N Sc Sc N Al N N Al N Sc Sc N Al N N Al N Sc Sc N Al N N Al N Sc Sc N Al N N Al N Sc Sc N Al N N Al N Sc Sc N Al N N Al N Sc Sc N Al N N Al N Sc Sc N Al N N Al N Sc Sc N Al N N Al N Sc Sc N Al N N Al N Sc Sc N Al N N Al N Sc Sr P P Sr Sr Sr P P Sr P P Sr Sr P P Sr Sr Sr P P Sr P P Sr Sr P P Sr Sr Sr P P Sr P P Sr Sr P P Sr Sr Sr P P Sr P P Sr", "substrate_atoms": 96, "positions_from_the_learned_potential_A": [[-3.33, 4.9, 7.29], [-3.33, 7.8, 7.31], [-1.67, 7.37, 8.15], [-1.67, 5.45, 8.29], [-1.67, 7.9, 9.96], [-4.99, 4.84, 10.08], [-3.33, 5.24, 10.99], [-3.33, 7.41, 11.04], [-3.32, 4.94, 13.11], [-3.32, 7.71, 13.15], [-1.66, 7.31, 14.08], [-1.66, 5.43, 14.2], [-1.66, 7.9, 15.85], [-4.98, 4.84, 15.97], [-3.32, 5.24, 16.9], [-3.32, 7.4, 16.95], [-3.32, 4.94, 19.02], [-3.32, 7.71, 19.07], [-1.66, 7.31, 20.0], [-1.66, 5.43, 20.11], [-1.66, 7.9, 21.77], [-4.98, 4.84, 21.89], [-3.32, 5.24, 22.81], [-3.32, 7.4, 22.86], [-3.31, 4.95, 24.93], [-3.32, 7.7, 25.0], [-1.63, 7.31, 25.9], [-1.66, 5.44, 26.04], [-1.58, 7.91, 27.68], [-4.94, 4.87, 27.78], [-3.36, 5.37, 28.76], [-3.29, 7.48, 28.63], [-3.33, 9.84, 7.29], [-0.01, 2.86, 7.31], [-4.99, 7.37, 8.15], [-4.99, 5.45, 8.29], [1.66, 2.97, 9.96], [1.66, 4.84, 10.08], [-0.0, 0.31, 10.99], [-0.0, 2.47, 11.04], [-0.0, 0.0, 13.11], [-0.0, 2.77, 13.15], [-4.98, 7.31, 14.08], [-4.98, 5.43, 14.2], [1.66, 2.96, 15.85], [1.66, 4.84, 15.97], [-0.0, 0.31, 16.9], [-0.0, 2.47, 16.95], [-0.0, 0.0, 19.02], [-0.0, 2.77, 19.07], [-4.98, 7.31, 20.0], [-4.98, 5.43, 20.11], [1.66, 2.96, 21.77], [1.66, 4.84, 21.89], [-0.0, 0.31, 22.81], [-0.0, 2.47, 22.86], [-3.31, 9.86, 24.91], [0.0, 2.78, 24.97], [-4.99, 7.31, 25.88], [-4.99, 5.43, 26.01], [1.61, 2.94, 27.68], [1.63, 4.83, 27.74], [0.0, 0.17, 28.79], [-0.12, 2.33, 28.66], [-0.01, 4.9, 7.29], [-3.33, 2.86, 7.31], [-1.67, 2.43, 8.15], [1.65, 5.45, 8.29], [-1.67, 2.97, 9.96], [-1.67, 4.84, 10.08], [-0.0, 5.24, 10.99], [-3.33, 2.47, 11.04], [-0.0, 4.94, 13.11], [-3.32, 2.77, 13.15], [-1.66, 2.38, 14.08], [1.66, 5.43, 14.2], [-1.66, 2.96, 15.85], [-1.66, 4.84, 15.97], [-0.0, 5.24, 16.9], [-3.32, 2.47, 16.95], [-0.0, 4.94, 19.02], [-3.32, 2.77, 19.07], [-1.66, 2.38, 20.0], [1.66, 5.43, 20.11], [-1.66, 2.96, 21.77], [-1.66, 4.84, 21.89], [-0.0, 5.24, 22.81], [-3.32, 2.47, 22.86], [-0.0, 4.94, 24.93], [-3.32, 2.78, 24.96], [-1.67, 2.4, 25.87], [1.68, 5.44, 25.99], [-1.67, 3.02, 27.62], [-1.64, 4.92, 27.87], [0.07, 5.36, 28.67], [-3.25, 2.51, 28.84], [-2.25, 6.77, 56.71], [-5.11, 6.52, 56.46], [-3.04, 9.61, 56.55], [-1.26, 2.25, 56.47], [-4.43, 4.63, 54.26], [1.62, 3.85, 54.34], [-1.38, 4.66, 54.47], [-0.14, 6.55, 54.42], [-1.4, 2.38, 52.2], [-5.11, 6.58, 52.02], [-3.07, 9.59, 52.02], [-1.96, 6.49, 51.84], [1.36, 4.02, 49.88], [-1.79, 4.11, 49.7], [0.25, 7.12, 49.7], [-4.72, 4.84, 49.52], [-1.13, 2.21, 47.39], [-1.71, 6.34, 47.39], [-4.68, 7.12, 47.39], [-3.49, 9.04, 47.39], [-4.72, 4.84, 45.26], [-1.79, 4.11, 45.07], [0.25, 7.12, 45.07], [1.36, 4.02, 44.89], [-1.96, 6.49, 42.93], [-5.11, 6.58, 42.75], [-3.07, 9.59, 42.75], [-1.4, 2.38, 42.57], [-4.46, 4.67, 40.44], [1.61, 3.87, 40.44], [-1.36, 4.66, 40.44], [-0.17, 6.58, 40.44], [-1.4, 2.38, 38.31], [-5.11, 6.58, 38.12], [-3.07, 9.59, 38.12], [-1.96, 6.49, 37.94], [1.36, 4.02, 35.98], [-1.79, 4.11, 35.8], [0.25, 7.12, 35.8], [-4.71, 4.83, 35.56], [-1.0, 2.13, 33.67], [-1.75, 6.34, 33.52], [-4.63, 7.13, 33.49], [-3.5, 9.07, 33.38], [-4.92, 5.16, 31.01], [-1.22, 2.96, 30.96], [-3.3, 2.72, 31.61], [1.14, 4.89, 30.9]], "relaxed_positions_A": [[-3.33, 4.9, 7.29], [-3.33, 7.8, 7.31], [-1.67, 7.37, 8.15], [-1.67, 5.45, 8.29], [-1.67, 7.9, 9.96], [-4.99, 4.84, 10.08], [-3.33, 5.24, 10.99], [-3.33, 7.41, 11.04], [-3.32, 4.94, 13.11], [-3.32, 7.71, 13.15], [-1.66, 7.31, 14.08], [-1.66, 5.43, 14.2], [-1.66, 7.9, 15.85], [-4.98, 4.84, 15.97], [-3.32, 5.24, 16.9], [-3.32, 7.4, 16.95], [-3.32, 4.94, 19.02], [-3.32, 7.71, 19.07], [-1.66, 7.31, 20.0], [-1.66, 5.43, 20.11], [-1.66, 7.9, 21.77], [-4.98, 4.84, 21.89], [-3.32, 5.24, 22.81], [-3.32, 7.4, 22.86], [-3.3, 4.94, 24.94], [-3.31, 7.7, 24.99], [-1.63, 7.3, 25.9], [-1.65, 5.43, 26.04], [-1.59, 7.9, 27.68], [-4.93, 4.86, 27.8], [-3.35, 5.37, 28.76], [-3.27, 7.47, 28.67], [-3.33, 9.84, 7.29], [-0.01, 2.86, 7.31], [-4.99, 7.37, 8.15], [-4.99, 5.45, 8.29], [1.66, 2.97, 9.96], [1.66, 4.84, 10.08], [-0.0, 0.31, 10.99], [-0.0, 2.47, 11.04], [0.0, 0.0, 13.11], [0.0, 2.77, 13.15], [-4.98, 7.31, 14.08], [-4.98, 5.43, 14.2], [1.66, 2.96, 15.85], [1.66, 4.84, 15.97], [0.0, 0.31, 16.9], [0.0, 2.47, 16.95], [0.0, 0.0, 19.02], [0.0, 2.77, 19.07], [-4.98, 7.31, 20.0], [-4.98, 5.43, 20.11], [1.66, 2.96, 21.77], [1.66, 4.84, 21.89], [0.0, 0.31, 22.81], [0.0, 2.47, 22.86], [-3.3, 9.86, 24.92], [0.02, 2.78, 24.97], [-4.98, 7.3, 25.89], [-4.97, 5.42, 26.02], [1.64, 2.92, 27.7], [1.65, 4.81, 27.76], [0.01, 0.18, 28.79], [-0.11, 2.35, 28.68], [-0.01, 4.9, 7.29], [-3.33, 2.86, 7.31], [-1.67, 2.43, 8.15], [1.65, 5.45, 8.29], [-1.67, 2.97, 9.96], [-1.67, 4.84, 10.08], [-0.0, 5.24, 10.99], [-3.33, 2.47, 11.04], [0.0, 4.94, 13.11], [-3.32, 2.77, 13.15], [-1.66, 2.38, 14.08], [1.66, 5.43, 14.2], [-1.66, 2.96, 15.85], [-1.66, 4.84, 15.97], [0.0, 5.24, 16.9], [-3.32, 2.47, 16.95], [0.0, 4.94, 19.02], [-3.32, 2.77, 19.07], [-1.66, 2.38, 20.0], [1.66, 5.43, 20.11], [-1.66, 2.96, 21.77], [-1.66, 4.84, 21.89], [0.0, 5.24, 22.81], [-3.32, 2.47, 22.86], [0.01, 4.94, 24.94], [-3.31, 2.78, 24.96], [-1.66, 2.38, 25.87], [1.69, 5.42, 26.0], [-1.66, 2.99, 27.62], [-1.63, 4.9, 27.88], [0.08, 5.32, 28.67], [-3.25, 2.48, 28.83], [-2.27, 6.84, 56.72], [-5.13, 6.6, 56.47], [-3.06, 9.69, 56.56], [-1.28, 2.33, 56.48], [-4.45, 4.71, 54.27], [1.6, 3.93, 54.35], [-1.4, 4.74, 54.48], [-0.16, 6.63, 54.43], [-1.42, 2.45, 52.22], [-5.13, 6.66, 52.03], [-3.09, 9.67, 52.03], [-1.98, 6.57, 51.85], [1.34, 4.1, 49.89], [-1.81, 4.19, 49.71], [0.23, 7.2, 49.71], [-4.74, 4.92, 49.53], [-1.15, 2.28, 47.4], [-1.73, 6.41, 47.4], [-4.7, 7.2, 47.4], [-3.51, 9.12, 47.4], [-4.74, 4.92, 45.27], [-1.81, 4.19, 45.08], [0.23, 7.2, 45.08], [1.34, 4.1, 44.9], [-1.98, 6.57, 42.94], [-5.13, 6.65, 42.76], [-3.09, 9.66, 42.76], [-1.42, 2.45, 42.58], [-4.48, 4.75, 40.45], [1.59, 3.95, 40.45], [-1.38, 4.73, 40.45], [-0.19, 6.65, 40.45], [-1.42, 2.45, 38.32], [-5.13, 6.66, 38.13], [-3.09, 9.67, 38.13], [-1.98, 6.57, 37.95], [1.34, 4.1, 35.99], [-1.81, 4.19, 35.81], [0.23, 7.2, 35.81], [-4.75, 4.92, 35.56], [-1.06, 2.21, 33.64], [-1.79, 6.45, 33.59], [-4.68, 7.21, 33.44], [-3.53, 9.15, 33.39], [-4.92, 5.16, 31.04], [-1.32, 3.03, 30.91], [-3.38, 2.64, 31.59], [1.1, 4.87, 30.97]], "largest_force_eV_per_A": 0.059}, "notes_on_the_results": {"warnings": ["Alone, the slab of SrP has states deep in its gap, as a face that isn't fully reconstructed does. Its bare levels, the dipole and the work may therefore be far from a real surface's, and so may the line-up where the crystals hardly bond.", "The joined cell has next to no gap in r²SCAN, so the offsets depend on how the states there are filled.", "The joined cell has rearranged, moving an atom of P in SrP by 1.3 Å, and another search could end elsewhere."]}, "run_times": ["structure search with the learned potential PET-MAD and D3 (144 atoms): 179 s on 16 vCPUs (AMD EPYC).", "r²SCAN+rVV10 potentials and edges of a bulk crystal in our DFT code, 2 runs (8 to 12 atoms): 4 to 7 s each on 16 vCPUs (AMD EPYC).", "HSE06 band edges of a bulk crystal in our DFT code, 2 runs (8 to 12 atoms): 5 to 15 s each on 16 vCPUs (AMD EPYC).", "r²SCAN+rVV10 relaxation of a slab in our DFT code, 3 runs (48 to 144 atoms): 46 to 679 s each on 16 vCPUs (AMD EPYC, Intel Xeon).", "r²SCAN+rVV10 single point of a slab in our DFT code, 3 runs (48 to 144 atoms): 38 to 690 s each on 16 vCPUs (Intel Xeon)."]}